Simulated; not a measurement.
{"property": "binding of a point defect to a dislocation", "host": "Al", "host_structure": "fcc", "dislocation": "1/2⟨110⟩ edge dislocation", "burgers_vector": "1/2⟨110⟩, 2.84 Å long", "line": "⟨112⟩", "glide_plane": "{111}", "defect": "Co in place of Al", "series": ["Substitutes for Al, and its vacancy, at the 1/2⟨110⟩ edge dislocation in Al, by defect", "Co in place of Al at the dislocations of Al, by dislocation", "Substitutional Co at the 1/2⟨110⟩ edge dislocation in fcc elements, by host"], "definition": "The defect's energy in the perfect crystal less that at its best place found at the core, each over the same cell without it, so that a positive value means attraction. The defect is defined by the atoms added and removed, and may take any shape.", "cell": "A periodic cell of 744 atoms, 9.8 Å long along the line, has two straight dislocations of opposite sign. Each lies 25 Å from the nearest other, and the cell was strained to cancel its mean normal stresses across the line, which leaves shear stresses of up to 0.4 GPa. Like dislocations repeat every 44 Å on a glide plane, which makes a split or spread core narrower than a lone one. One dislocation takes the defect.", "method": "Plane-wave PAW DFT in our DFT code, at 0 K, with no vibrations or spin–orbit coupling. Every run has a cutoff of 330 eV (the middle of its fade, and below the program's default for many elements) and Gaussian smearing of 0.25 eV. PBEsol relaxed the structures, at its own lattice. The values in r²SCAN and RPBE are single points on those, scaled to each one's own volume. Each supercell's energy follows our DFT code's search for lower electronic states, magnetic ones included. The reference is a perfect supercell of 288 atoms with the same length along the line. Forces are under 0.02 eV/Å, with the atoms over 11 Å across the line from the defect held, on a 1×1×2 k-mesh that is shifted by a quarter step. Half-shifted meshes of 2×2×7 and 3×3×7 in the two cells, run from the same moments with no new search, change PBEsol's binding by -0.04 eV, which is added to each method's value. They also decide between places within 0.08 eV.", "search": "At the core the learned potential PET-OMat made 45 relaxations, from unlike sites and from random leaps. DFT relaxed 6 structures: the lowest of those and some sites picked for their strain or bonding. The perfect crystal was searched likewise, with 2 in DFT.", "known_errors": "This kind of calculation narrowly missed its check against measurements. r²SCAN gave 9 of 13 bindings within a factor of 1.5 (median error 18%), while H in Al, N in Fe, O in Ta and Ag in Al were 36 to 70% too weak. Differences between like cases had 13 of 16 signs right, but a median error of 53%, where 50% was allowed. That covers only the hosts Al, Fe, Ni, Cu, Ag, Ta and W. In a test with embedded-atom potentials, this cell bound a vacancy 16% more strongly in Al and 26% more strongly in Cu than a cell over twice as wide. In 5 DFT repeats, a line at least half as long again changed the binding by 0.015 eV (3%) on average. In 11 random cases, a search twice as wide and from another seed changed none by over 0.03 eV (3%). On nine bindings in Al, Cu, Mo and W, eight of them in smaller cells, r²SCAN in VASP differed by 0.012 eV (2%) on average, and by at most 0.035 eV (9%). On 27 in Al, Nb and Ta it differed by 0.029 eV (4%) on average, and most for Fe, whose moments differed too: by 0.12 eV (14%) in Ta, and by 0.23 eV in Nb, where our DFT code found no binding. In 58 tests of r²SCAN, PBEsol and RPBE on small cells, these settings gave forces within 0.5% of those at 600 eV with the default cores.", "binding_energy_eV": {"PBEsol": 0.39, "r²SCAN": 0.39, "RPBE": 0.34}, "agreement": "All find attraction. They span 0.05 eV, or 13% of their mean size.", "by_place": {"about": "PBEsol's binding at each unlike place that it relaxed, on the relaxations' mesh, plus the finer meshes' change of the best place's binding. So the other rows can be 0.1 eV off.", "columns": ["x from the core's middle (Å)", "y", "the clean site's volume (% over the crystal's)", "nearest atoms", "binding (eV)"], "rows": [[3.2, -1.2, -2.0, "11 Al at 2.54–2.92 Å", 0.39], [4.6, -1.2, -1.9, "11 Al at 2.55–2.86 Å", 0.37], [-2.1, -1.3, -1.7, "11 Al at 2.52–3.00 Å", 0.37], [3.3, -3.5, -2.4, "12 Al at 2.62–2.90 Å", 0.14], [3.4, -12.7, 0.0, "12 Al at 2.72–2.76 Å", 0.02, "between the dislocations"], [-1.7, 1.5, 8.0, "10 Al at 2.45–2.85 Å", -0.19]]}, "structures_in_PBEsol": {"about": "Of the main states. Atoms are given in Å from the guest, with z along the line, and at the core y normal to {111}. The crystal's nearest neighbours are 2.84 Å apart. A Löwdin charge depends on its basis, and suits only a comparison of the two places.", "clean_core": {"atoms_unlike_the_crystal's_by_common_neighbour_analysis_in_4.92_ang_of_line": {"hcp": 7, "other": 8}}, "at_the_core": {"ang_from_the_core's_middle": 3.5, "side": "the extra half-plane's (compressed)", "clean_site's_Voronoi_volume_percent_over_the_crystal's": -2.0, "nearest_atoms": "11 Al at 2.54–2.92 Å", "ang_off_its_site": 0.22, "host_atoms_that_moved_over_0.3_bonds": 0, "Lowdin_charge_e": 0.49, "moment_added_to_the_cell_muB": 0.0, "atoms": ["Co 0.00 0.00 0.00", "Al 2.51 0.36 0.05", "Al -2.53 0.27 -0.17", "Al -1.29 0.26 2.20", "Al 1.39 -2.03 -0.77", "Al -1.28 -2.09 -0.81", "Al 1.22 0.28 -2.32", "Al 0.04 -2.09 1.60", "Al 0.56 2.39 1.02", "Al 1.31 0.16 2.42", "Al -0.85 2.39 -1.27", "Al -1.35 0.11 -2.59", "Al 2.21 2.69 -1.49", "Al -2.69 -2.18 1.63", "Al 2.81 -2.07 1.70", "Al -2.64 2.62 1.24", "Al 0.05 -2.17 -3.31"]}, "in_the_perfect_crystal": {"nearest_atoms": "12 Al at 2.73–2.74 Å", "ang_off_its_site": 0.0, "host_atoms_that_moved_over_0.3_bonds": 0, "Lowdin_charge_e": 0.52, "moment_added_to_the_cell_muB": 0.0, "atoms": ["Co 0.00 0.00 0.00", "Al 2.73 0.00 0.00", "Al 0.00 2.23 -1.58", "Al 0.00 -2.23 1.58", "Al -2.73 0.00 0.00", "Al 1.37 2.23 0.79", "Al -1.36 2.24 0.79", "Al -1.37 -2.23 -0.80", "Al 1.36 -2.24 -0.80", "Al 1.37 0.00 2.38", "Al -1.36 0.00 2.38", "Al -1.37 0.00 -2.38", "Al 1.36 -0.01 -2.38", "Al 2.85 -2.33 1.64", "Al -2.85 2.32 -1.64", "Al 2.85 2.32 -1.65", "Al -2.85 -2.33 1.65", "Al 0.00 2.32 3.31", "Al 0.00 -2.32 -3.31"]}}, "run_times": ["PBEsol relaxation of the host alone in the dipole's cell, with a search for lower electronic states, in our DFT code (744 atoms): 41 s on one H100.", "a search of a defect's sites and shapes, with the learned potential PET-OMat, 2 runs (288 to 744 atoms): 83 to 195 s each on 16 vCPUs (AMD EPYC).", "PBEsol relaxation of the defect in the dipole's cell, with a search for lower electronic states, in our DFT code (744 atoms): 49 s on one H200.", "PBEsol relaxation of the defect in the dipole's cell, with a search for lower electronic states, in our DFT code, 5 runs (744 atoms): 56 to 70 s each on one H100.", "PBEsol single point of the host alone in the dipole's cell, on a finer mesh, in our DFT code (744 atoms): 31 s on one H100.", "PBEsol single point of the defect in the dipole's cell, on a finer mesh, in our DFT code, 2 runs (744 atoms): 37 to 39 s each on one H100.", "PBEsol single point of the defect in the dipole's cell, on a finer mesh, in our DFT code (744 atoms): 33 s on one H200.", "r²SCAN single point of the defect in the dipole's cell, with a search for lower electronic states, in our DFT code (744 atoms): 60 s on one H200.", "r²SCAN single point of the host alone in the dipole's cell, with a search for lower electronic states, in our DFT code (744 atoms): 47 s on one H100.", "RPBE single point of the defect in the dipole's cell, with a search for lower electronic states, in our DFT code (744 atoms): 41 s on one H200.", "RPBE single point of the host alone in the dipole's cell, with a search for lower electronic states, in our DFT code (744 atoms): 30 s on one H200.", "PBEsol relaxation of the host alone in the perfect supercell, with a search for lower electronic states, in our DFT code (288 atoms): 209 s on 8 vCPUs (AMD EPYC).", "PBEsol relaxation of the defect in the perfect supercell, with a search for lower electronic states, in our DFT code, 2 runs (288 atoms): 503 to 518 s each on 8 vCPUs (AMD EPYC).", "PBEsol single point of the host alone in the perfect supercell, on a finer mesh, in our DFT code (288 atoms): 161 s on 32 vCPUs (AMD EPYC).", "PBEsol single point of the defect in the perfect supercell, on a finer mesh, in our DFT code (288 atoms): 203 s on 32 vCPUs (AMD EPYC).", "r²SCAN single point of the defect in the perfect supercell, with a search for lower electronic states, in our DFT code (288 atoms): 807 s on 8 vCPUs (AMD EPYC).", "r²SCAN single point of the host alone in the perfect supercell, with a search for lower electronic states, in our DFT code (288 atoms): 309 s on 8 vCPUs (AMD EPYC).", "RPBE single point of the defect in the perfect supercell, with a search for lower electronic states, in our DFT code (288 atoms): 387 s on 8 vCPUs (AMD EPYC).", "RPBE single point of the host alone in the perfect supercell, with a search for lower electronic states, in our DFT code (288 atoms): 231 s on 8 vCPUs (AMD EPYC)."]}